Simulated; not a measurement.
{"property": "segregation of a dopant, solute or vacancy to a planar fault", "host": "Mo", "host_structure": "bcc", "fault": "coherent twin boundary on (1 1 2)", "guest": "Zr on a site of Mo", "series": ["Guests on sites of Mo at the coherent twin boundary on (1 1 2) in bcc Mo"], "definition": "A segregation energy is that of the cell with the guest at a site, less that with it at the reference, 9.0 Å from the fault's middle. A negative one means that the fault binds the guest. The crystal is mirrored across the boundary.", "method": "r²SCAN, with plane waves and PAW, in a fixed periodic cell of 168 sites, in which the faults lie 18 Å apart and the guest 8.9 Å from its images. The learned potential PET-MAD, which knows no charge, relaxed 15 starts, with the guest or its neighbours pushed off each site. r²SCAN relaxed every atom, from each ideal site, keeping each start's symmetry, with each grain's centre held sideways, and also the joint centre of the two twin planes. The plane waves faded out smoothly about a cutoff of 450 eV, with Gaussian smearing of 0.2 eV, and energies are taken to zero width. It was relaxed on 4×4×1 k-points, and its energy is on 7×7×2. The DFT code's search for lower electronic states ran on each final structure, on the coarser mesh, and included magnetic ones. PBEsol and RPBE repeated the main sites as single points on r²SCAN's structures, at 300 and 300 eV. The structures were scaled by 0.993 for PBEsol and 1.008 for RPBE, which brings the pure host to that functional's own volume. There is no spin–orbit coupling, and no vibration or temperature. Neighbours are listed out to 3.33 Å, or to 1.22 times the nearest one's distance if that is more.", "known_errors": "These segregation energies haven't been checked against measurements. Wider or longer cells, or denser k-meshes, moved the energies of ten substitutional solutes in nonmagnetic elemental metals by 0.005 eV (5%) on average, and at most by 0.02. Larger cells weren't tried in compounds. A search with three times the starts and no symmetry changed one of 13 cases drawn at random, none of them an interstitial, by over 0.01 eV. That was Ni in TiN, by 0.06, which can leave its site in several directions. A metal's expansion is an estimate, corrected by the finer mesh's stress and a guessed stiffness, and can differ by 0.05 Å from its relaxed structure's.", "segregation_energy_on_the_site_nearest_the_fault's_middle_eV": {"r2SCAN": -0.068, "PBEsol": -0.026, "RPBE": -0.05}, "agreement": "The methods agree on the sign. They span 0.042, or 88% of their mean size.", "sites": [{"height_ang": 0.0, "segregation_energy_eV": {"r2SCAN": -0.068, "PBEsol": -0.026, "RPBE": -0.05}, "r2SCAN": {"without_the_guest": {"neighbours_ang": "2 Mo at 2.729, 2 Mo at 2.762, 4 Mo at 2.767, 4 Mo at 3.171, 2 Mo at 3.186", "bader_charge_e": 0.0}, "neighbours_ang": "1 Mo at 2.796, 2 Mo at 2.813, 1 Mo at 2.822, 4 Mo at 2.831, 4 Mo at 3.179, 2 Mo at 3.215", "move_off_the_site_ang": 0.02, "bader_charge_e": 1.23, "segregation_on_the_coarser_mesh_eV": -0.07}}, {"height_ang": -1.36, "segregation_energy_eV": {"r2SCAN": 0.016, "PBEsol": 0.05, "RPBE": 0.037}, "r2SCAN": {"without_the_guest": {"neighbours_ang": "1 Mo at 2.698, 3 Mo at 2.711, 2 Mo at 2.729, 2 Mo at 2.767, 1 Mo at 3.130, 2 Mo at 3.143, 2 Mo at 3.171", "bader_charge_e": -0.02}, "neighbours_ang": "1 Mo at 2.758, 3 Mo at 2.778, 1 Mo at 2.825, 1 Mo at 2.830, 2 Mo at 2.841, 2 Mo at 3.146, 1 Mo at 3.164, 2 Mo at 3.204", "move_off_the_site_ang": 0.09, "bader_charge_e": 1.18, "segregation_on_the_coarser_mesh_eV": 0.019}}, {"height_ang": -2.61, "segregation_energy_eV": {"r2SCAN": 0.088}, "r2SCAN": {"without_the_guest": {"neighbours_ang": "2 Mo at 2.711, 1 Mo at 2.719, 2 Mo at 2.729, 2 Mo at 2.734, 1 Mo at 2.762, 4 Mo at 3.143, 1 Mo at 3.150, 1 Mo at 3.186", "bader_charge_e": 0.01}, "neighbours_ang": "2 Mo at 2.766, 1 Mo at 2.772, 1 Mo at 2.778, 1 Mo at 2.784, 2 Mo at 2.797, 1 Mo at 2.821, 2 Mo at 3.161, 2 Mo at 3.167, 1 Mo at 3.187, 1 Mo at 3.194", "move_off_the_site_ang": 0.02, "bader_charge_e": 1.2, "segregation_on_the_coarser_mesh_eV": 0.091}}, {"height_ang": -7.75, "segregation_energy_eV": {"r2SCAN": -0.001}, "r2SCAN": {"without_the_guest": {"neighbours_ang": "7 Mo at 2.728, 1 Mo at 2.735, 6 Mo at 3.150", "bader_charge_e": 0.0}, "neighbours_ang": "2 Mo at 2.777, 5 Mo at 2.784, 1 Mo at 2.790, 6 Mo at 3.171", "move_off_the_site_ang": 0.0, "bader_charge_e": 1.2, "segregation_on_the_coarser_mesh_eV": -0.003}}, {"height_ang": -9.04, "role": "the reference", "stands_at_eV": 0.0, "r2SCAN": {"without_the_guest": {"neighbours_ang": "8 Mo at 2.728, 6 Mo at 3.150", "bader_charge_e": 0.0}, "neighbours_ang": "2 Mo at 2.777, 6 Mo at 2.784, 6 Mo at 3.171", "move_off_the_site_ang": 0.0, "bader_charge_e": 1.2}}], "relaxation_volume_at_the_reference_from_the_cell's_pressure_r2SCAN_ang3": 4.8, "clean_fault_r2SCAN": {"energy_mJ_per_m2": 637, "expansion_along_the_normal_ang": 0.07, "volume_for_each_site_ang3": 15.7}, "perfect_crystal_r2SCAN": {"space_group": "Im-3m (229)", "unstrained_cell_to_which_the_indices_refer": {"a_ang": 3.151, "b_ang": 3.151, "c_ang": 3.151, "alpha": 90.0, "beta": 90.0, "gamma": 90.0}, "bulk_modulus_at_fixed_shape_and_sites_GPa": 272}, "structures_r2SCAN": {"about": "The atoms are those nearest the guest, in Å from it, with z along the fault's normal.", "cell_ang": [[0.0, -8.912, 0.0], [8.186, 4.456, 0.0], [0.0, 0.0, 36.151]], "at_a_height_of_0.0_ang": ["Zr 0.000 0.000 0.000", "Mo -2.796 0.000 0.000", "Mo -0.902 0.000 -2.664", "Mo -0.902 0.000 2.664", "Mo 2.822 0.000 0.000", "Mo 0.964 -2.270 -1.391", "Mo 0.964 -2.270 1.391", "Mo 0.964 2.270 -1.391", "Mo 0.964 2.270 1.391", "Mo -1.800 2.234 -1.370", "Mo -1.800 2.234 1.370", "Mo -1.800 -2.234 -1.370", "Mo -1.800 -2.234 1.370", "Mo 1.842 0.000 -2.635", "Mo 1.842 0.000 2.635", "Mo 0.012 4.456 0.000", "Mo -3.630 0.000 -2.625", "Mo -3.630 0.000 2.625", "Mo 3.672 -2.223 -1.369", "Mo 3.672 -2.223 1.369", "Mo 3.672 2.223 -1.369", "Mo 3.672 2.223 1.369", "Mo 0.038 -2.234 -3.917", "Mo 0.038 -2.234 3.917", "Mo 0.038 2.234 -3.917", "Mo 0.038 2.234 3.917"], "at_the_reference": ["Zr 0.000 0.000 0.000", "Mo 2.777 0.000 -0.003", "Mo -2.777 0.000 0.003", "Mo -0.926 2.272 1.313", "Mo 0.926 2.272 -1.313", "Mo -0.926 -2.272 1.313", "Mo 0.926 -2.272 -1.313", "Mo -0.926 0.000 -2.626", "Mo 0.926 0.000 2.626", "Mo -1.833 2.238 -1.298", "Mo 1.833 2.238 1.298", "Mo -1.833 -2.238 -1.298", "Mo 1.833 -2.238 1.298", "Mo -1.824 0.000 2.595", "Mo 1.824 0.000 -2.595", "Mo 0.000 -4.456 0.000", "Mo -3.637 -2.228 1.296", "Mo 3.637 2.228 -1.296", "Mo -3.637 2.228 1.296", "Mo 3.637 -2.228 -1.296", "Mo 3.648 0.000 2.583", "Mo -3.648 0.000 -2.583", "Mo 0.006 2.234 3.878", "Mo -0.006 2.234 -3.878", "Mo 0.006 -2.234 3.878", "Mo -0.006 -2.234 -3.878"]}, "run_times": ["r²SCAN relaxation of the perfect crystal, in the DFT code (1 atoms): 13 s on 8 vCPUs (AMD EPYC).", "a search of a boundary's structures on the learned potential PET-MAD (28 atoms): 36 s on 16 vCPUs (Intel Xeon).", "r²SCAN relaxation of a fault, with single points of it and of the perfect crystal, in the DFT code, in which at least one calculation stopped for want of memory (28 atoms): 1,728 s on 16 vCPUs (AMD EPYC).", "a search of a guest's sites and forms on the learned potential PET-MAD (168 atoms): 83 s on 16 vCPUs (AMD EPYC).", "r²SCAN runs of the wide cell without a guest, in the DFT code, 2 runs (168 atoms): 198 to 1,948 s each on 16 vCPUs (AMD EPYC).", "r²SCAN relaxation and single point of a guest at one site, in the DFT code, 5 runs (168 atoms): 2,131 to 3,083 s each on 32 vCPUs (AMD EPYC).", "PBEsol search for the perfect crystal's volume, in the DFT code (1 atoms): 5 s on 8 vCPUs (AMD EPYC).", "PBEsol single points on r²SCAN's structures, in the DFT code, 3 runs (168 atoms): 859 to 1,307 s each on 16 vCPUs (AMD EPYC).", "RPBE search for the perfect crystal's volume, in the DFT code (1 atoms): 6 s on 8 vCPUs (AMD EPYC).", "RPBE single points on r²SCAN's structures, in the DFT code, 3 runs (168 atoms): 1,585 to 1,852 s each on 16 vCPUs (AMD EPYC)."]}